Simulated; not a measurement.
{"series": "Adsorption of the compounds MCl4 on a free monolayer of WS₂", "what_changes": "the central atom M", "about": "These values are gathered from the members' own records, and the series may have further members that aren't given here. A pair of members is compared in the methods that have both. The methods disagree on it if two put it in opposite orders, each by more than any stated margin, and it's otherwise too close to tell if one is within that margin. Signs are counted likewise. A percentage is null where the mean size is within the margin. Agreement between methods doesn't show that they're right.", "quantities": [{"quantity": "adsorption energy, in eV", "methods_and_checks": ["Plane-wave PAW DFT, with one adsorbate in a periodic slab's cell. A learned potential proposed the poses, r²SCAN+rVV10 relaxed the best, and the other functionals took its lowest structure, which they relaxed again on metals and left as it was elsewhere, so another form may be lower in them. Each value is for the lowest structure found in which the adsorbate stays whole, counted from the clean slab and the free adsorbate, and is negative for binding. A member that reacted in every start, or in effect in its lowest structure, is missing. Reactions weren't searched for and no barrier was calculated, so a member with no remark on a lower product may be only metastable too. Members can also differ in their cell, as each one's coverage shows, and unlike surfaces in their slab's thickness and in how fully they're ended."], "members": [{"member": "SiCl4", "note": "0.7 per nm²; no bond to the surface; its class is unchecked against measurements", "r²SCAN+rVV10": -0.38, "rev-vdW-DF2": -0.37, "RPBE-D3": -0.44, "HSE06-D3": -0.65, "ωB97M-V": -0.48}, {"member": "TiCl4", "note": "0.7 per nm²; no bond to the surface; its class is unchecked against measurements", "r²SCAN+rVV10": -0.41, "rev-vdW-DF2": -0.4, "RPBE-D3": -0.5, "HSE06-D3": -0.74, "ωB97M-V": -0.51}, {"member": "ZrCl4", "note": "0.7 per nm²; no bond to the surface; its class is unchecked against measurements", "r²SCAN+rVV10": -0.44, "rev-vdW-DF2": -0.42, "RPBE-D3": -0.52, "HSE06-D3": -0.81, "ωB97M-V": -0.55}, {"member": "HfCl4", "note": "0.7 per nm²; no bond to the surface; its class is unchecked against measurements", "r²SCAN+rVV10": -0.44, "rev-vdW-DF2": -0.41, "RPBE-D3": -0.52, "HSE06-D3": -0.79, "ωB97M-V": -0.54}], "agreement": {"margin": 0.05, "all methods": {"on_each_member's_sign": {"agree": 4, "disagree": 0}, "on_each_pair's_order": {"agree": 0, "disagree": 0, "too_close_to_tell": 6}}, "rev-vdW-DF2 against r²SCAN+rVV10": {"on_each_member's_sign": {"agree": 4, "disagree": 0}, "on_each_pair's_order": {"agree": 0, "disagree": 0, "too_close_to_tell": 6}, "mean_difference": 0.0175, "mean_absolute_difference_as_percent_of_the_mean_size": 4.2, "mean_absolute_difference_in_changes_between_members_as_percent_of_their_mean_size": null}, "RPBE-D3 against r²SCAN+rVV10": {"on_each_member's_sign": {"agree": 4, "disagree": 0}, "on_each_pair's_order": {"agree": 2, "disagree": 0, "too_close_to_tell": 4}, "mean_difference": -0.0775, "mean_absolute_difference_as_percent_of_the_mean_size": 18.6, "mean_absolute_difference_in_changes_between_members_as_percent_of_their_mean_size": null}, "HSE06-D3 against r²SCAN+rVV10": {"on_each_member's_sign": {"agree": 4, "disagree": 0}, "on_each_pair's_order": {"agree": 2, "disagree": 0, "too_close_to_tell": 4}, "mean_difference": -0.33, "mean_absolute_difference_as_percent_of_the_mean_size": 79.0, "mean_absolute_difference_in_changes_between_members_as_percent_of_their_mean_size": null}, "ωB97M-V against r²SCAN+rVV10": {"on_each_member's_sign": {"agree": 4, "disagree": 0}, "on_each_pair's_order": {"agree": 2, "disagree": 0, "too_close_to_tell": 4}, "mean_difference": -0.103, "mean_absolute_difference_as_percent_of_the_mean_size": 24.6, "mean_absolute_difference_in_changes_between_members_as_percent_of_their_mean_size": null}}}]}